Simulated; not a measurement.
{"series": "Single impacts of F at 5 eV on amorphous SiO₂, along the normal, aimed at point 1 of an evenly scattered sequence", "what_changes": "the surface's ending or coverage, and with it the atoms at the aim", "about": "These values are gathered from the members' own records, and the series may have further members that aren't given here. A pair of members is compared in the methods that have both. The methods disagree on it if two put it in opposite orders, each by more than any stated margin, and it's otherwise too close to tell if one is within that margin. Signs are counted likewise. A percentage is null where the mean size is within the margin. Agreement between methods doesn't show that they're right.", "quantities": [{"quantity": "the share of its energy that the projectile takes away, in %", "methods_and_checks": ["Each value is from one trajectory of a neutral atom into a slab at rest, by Born–Oppenheimer dynamics in VASP in the functional that is named. It hasn't been checked against measurements. The periodic cells are small, which can change what leaves and the damage. Such cells were tested against much larger ones with Ar, on a learned potential. Where either cell lost an atom off its top, both lost as many in about 70%. The counts of broken bonds differed by 28% of their mean. Bonds are judged by distance."], "members": [{"member": "a rearranged form of amorphous SiO₂ with F", "note": "In r²SCAN: The F stays, and once relaxed lies 0.6 Å beneath the host's top, bonded to 1 Si (1.60 Å). Nothing leaves within 235 fs. Once relaxed, atoms of the slab that have moved by over 1 Å: 1 F (it began 1.4 Å beneath the host's top). The furthest move is 1.30 Å. Bonds between its remaining atoms that are broken: none. New ones: none.", "r²SCAN": 0.0}, {"member": "amorphous SiO₂ with 1.4 free OH per nm²", "note": "In r²SCAN: The F stays, and once relaxed lies 0.3 Å above the host's top, bonded to 1 Si (1.59 Å). Nothing leaves within 236 fs. Once relaxed, atoms of the slab that have moved by over 1 Å: 1 H (it began 0.5 Å beneath the host's top). The furthest move is 2.05 Å. Bonds between its remaining atoms that are broken: none. New ones: none. Its own record lists a doubt.", "r²SCAN": 0.0}]}, {"quantity": "the projectile's greatest depth beneath the top layer of Si atoms, in Å", "methods_and_checks": ["Each value is from one trajectory of a neutral atom into a slab at rest, by Born–Oppenheimer dynamics in VASP in the functional that is named. It hasn't been checked against measurements. That layer's height is the one above which the slab at rest has about one such atom per 30 Å²."], "members": [{"member": "a rearranged form of amorphous SiO₂ with F", "note": "Its highest Si, which is bonded to 3 O and 1 F, lies 1.1 Å above that layer, and its highest atom of any kind 2.3 Å.", "r²SCAN": -0.19}, {"member": "amorphous SiO₂ with 1.4 free OH per nm²", "note": "Its highest Si, which is bonded to 4 O, lies 0.7 Å above that layer, and its highest atom of any kind 1.8 Å. Its own record lists a doubt.", "r²SCAN": -1.54}]}, {"quantity": "the greatest kinetic energy of any of the slab's atoms, in eV", "methods_and_checks": ["Each value is from one trajectory of a neutral atom into a slab at rest, by Born–Oppenheimer dynamics in VASP in the functional that is named. It hasn't been checked against measurements."], "members": [{"member": "a rearranged form of amorphous SiO₂ with F", "r²SCAN": 3.51}, {"member": "amorphous SiO₂ with 1.4 free OH per nm²", "note": "Its own record lists a doubt.", "r²SCAN": 3.84}]}, {"quantity": "the potential energy at the step with the greatest force on the projectile, in eV", "methods_and_checks": ["Single points in VASP on structures from one r²SCAN trajectory for each member, counted from the slab at rest and the projectile far away. All the methods share those structures, and what an impact leaves is partly chance, so their agreement doesn't make a jump between members a trend. No such energy has been checked against a measurement."], "members": [{"member": "a rearranged form of amorphous SiO₂ with F", "r²SCAN": 2.27, "r²SCAN+rVV10": 2.21, "PBEsol": 1.8, "RPBE": 2.4}, {"member": "amorphous SiO₂ with 1.4 free OH per nm²", "note": "Its own record lists a doubt.", "r²SCAN": 2.11, "r²SCAN+rVV10": 2.06, "PBEsol": 1.6, "RPBE": 2.33}], "agreement": {"margin": 0.2, "all methods": {"on_each_member's_sign": {"agree": 2, "disagree": 0}, "on_each_pair's_order": {"agree": 0, "disagree": 0, "too_close_to_tell": 1}}, "r²SCAN+rVV10 against r²SCAN": {"on_each_member's_sign": {"agree": 2, "disagree": 0}, "on_each_pair's_order": {"agree": 0, "disagree": 0, "too_close_to_tell": 1}, "mean_difference": -0.055, "mean_absolute_difference_as_percent_of_the_mean_size": 2.5, "mean_absolute_difference_in_changes_between_members_as_percent_of_their_mean_size": null}, "PBEsol against r²SCAN": {"on_each_member's_sign": {"agree": 2, "disagree": 0}, "on_each_pair's_order": {"agree": 0, "disagree": 0, "too_close_to_tell": 1}, "mean_difference": -0.49, "mean_absolute_difference_as_percent_of_the_mean_size": 22.4, "mean_absolute_difference_in_changes_between_members_as_percent_of_their_mean_size": null}, "RPBE against r²SCAN": {"on_each_member's_sign": {"agree": 2, "disagree": 0}, "on_each_pair's_order": {"agree": 0, "disagree": 0, "too_close_to_tell": 1}, "mean_difference": 0.175, "mean_absolute_difference_as_percent_of_the_mean_size": 8.0, "mean_absolute_difference_in_changes_between_members_as_percent_of_their_mean_size": null}}}, {"quantity": "the lasting energy of the relaxed slab and of all that left it, in eV", "methods_and_checks": ["Single points in VASP on structures from one r²SCAN trajectory for each member, counted from the slab at rest and the projectile far away. All the methods share those structures, and what an impact leaves is partly chance, so their agreement doesn't make a jump between members a trend. No such energy has been checked against a measurement. The periodic cells are small, which can change what leaves and the damage. Such cells were tested against much larger ones with Ar, on a learned potential. Where either cell lost an atom off its top, both lost as many in about 70%. The counts of broken bonds differed by 28% of their mean. Bonds are judged by distance."], "members": [{"member": "a rearranged form of amorphous SiO₂ with F", "r²SCAN": -0.65, "r²SCAN+rVV10": -0.71, "PBEsol": -1.18, "RPBE": -0.6}, {"member": "amorphous SiO₂ with 1.4 free OH per nm²", "note": "Its own record lists a doubt.", "r²SCAN": -2.44, "r²SCAN+rVV10": -2.53, "PBEsol": -2.75, "RPBE": -2.18}], "agreement": {"margin": 0.3, "all methods": {"on_each_member's_sign": {"agree": 2, "disagree": 0}, "on_each_pair's_order": {"agree": 1, "disagree": 0}}, "r²SCAN+rVV10 against r²SCAN": {"on_each_member's_sign": {"agree": 2, "disagree": 0}, "on_each_pair's_order": {"agree": 1, "disagree": 0}, "mean_difference": -0.075, "mean_absolute_difference_as_percent_of_the_mean_size": 4.9, "mean_absolute_difference_in_changes_between_members_as_percent_of_their_mean_size": 1.7}, "PBEsol against r²SCAN": {"on_each_member's_sign": {"agree": 2, "disagree": 0}, "on_each_pair's_order": {"agree": 1, "disagree": 0}, "mean_difference": -0.42, "mean_absolute_difference_as_percent_of_the_mean_size": 27.2, "mean_absolute_difference_in_changes_between_members_as_percent_of_their_mean_size": 12.3}, "RPBE against r²SCAN": {"on_each_member's_sign": {"agree": 2, "disagree": 0}, "on_each_pair's_order": {"agree": 1, "disagree": 0}, "mean_difference": 0.155, "mean_absolute_difference_as_percent_of_the_mean_size": 10.0, "mean_absolute_difference_in_changes_between_members_as_percent_of_their_mean_size": 11.7}}}]}